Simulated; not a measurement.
{"formula": "Ni6GeS2", "space_group": "I4mm", "property": "a calculation that gave no result", "of": {"calculation": "magnetocrystalline anisotropy", "settings": {"functional": "r2SCAN", "self-consistent": false}}, "method": {"name": "magnetocrystalline anisotropy, for the crystal as relaxed in r²SCAN", "program": "dft"}, "caution": "The crystal's structure or ground state is in some doubt; see the notes after the results.", "structure": {"cell": {"a": 3.517, "c": 17.839}, "sites": [["Ni", "2a", 0, 0, 0], ["Ni", "2a", 0, 0, 0.2916], ["Ni", "4b", 0, 0.5, 0.1002], ["Ni", "4b", 0, 0.5, 0.3988], ["Ge", "2a", 0, 0, 0.4981], ["S", "2a", 0, 0, 0.173], ["S", "2a", 0, 0, 0.8186]], "relaxed_in": "r²SCAN", "starting_structure": "a guess, made by putting other elements into a structure that a learned potential had relaxed, and scaling its cell"}, "ground_state": {"method": "r²SCAN", "program": "dft", "energy_above_hull_meV_per_atom": 42, "magnetic_order": "ferrimagnetic", "kind_of_order_is_decided_in_this_method": false}, "notes_on_the_results": {"notes": ["The anisotropy is not settled, since the spins' response to spin–orbit coupling comes out unstable. An unstable response may be the method's fault, or the calculated collinear order may be no minimum.", "The remaining notes are on the crystal's structure and ground state.", "The magnetic order is undecided, since the lowest states are too close to rank with confidence. DFT often gives a metal weak moments that the real one lacks, so this one's may not be real."]}, "run_times": {"this_calculation": ["r²SCAN single point with force-theorem magnetic anisotropy, stopped by an error, 3 runs (18 atoms, 225 k-points, spin-polarised): 5.2 to 12 min each on 16 vCPUs (AMD EPYC), summing to 24 min."]}}